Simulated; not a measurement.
{"reaction": "TaHCp2 + NH3 → TaH2(NH2)Cp2", "what": "Oxidative addition in the gas: the metal inserts into the N–H bond of NH3.", "abbreviations": {"Cp": "cyclopentadienyl, C5H5"}, "about": "One reaction of two uncharged molecules in the gas. The first is a precursor for atomic layer or chemical vapour deposition, a fragment of one or the product of its earlier exchanges, and the other a co-reactant, etchant, by-product or radical that it may meet. Such reactions run where doses overlap, and are only analogues of those on a surface. The reaction was listed by rule, so the same pair may react faster in another way, and its molecules may never have been made. Each is taken as a monomer, though some, such as BH3 and many of Al's, dimerise. Formulas show which atoms are joined, and no multiple bonds.", "method": {"program": "PySCF 2.15.1, in Gaussian basis sets with density fitting. Elements beyond Kr have scalar-relativistic core potentials, and lighter ones no relativity.", "search": "The learned potential OrbMol-v2 searched each molecule's shapes, conformers and spins. It sought the path from random guesses with the bonds half made, and by drawing the free molecules together, and followed each saddle down on both sides. Isomers of one complex are taken to interconvert freely.", "structures": "The lowest few forms of each molecule and the lowest path's saddles were relaxed in ωB97X-D3(BJ), in def2-TZVP with def2-SVP on C and H. So were that path's intermediates, and the reactants' complex and the deepest one where the potential binds them by over 34 kJ/mol, in one whole spin. That functional also gave the harmonic vibrations (by finite differences), the dipoles, the Mayer bond orders and the Hirshfeld charges, whose free atoms are spherical, spin-restricted Hartree–Fock ones.", "energies": "Single points on those structures in def2-TZVPD, with no counterpoise correction. ωB97M-V is the main method, and each molecule has the spin that is lowest in it. Open shells are unrestricted, and so is a singlet saddle, pair's complex or molecule with a partly filled d shell, where ωB97X-D3(BJ) finds that lower. Those states were tested for stability only in that functional, from which the others start. The d⁰ molecules of Cr, Ru and Os were tested too, unless a doubt says otherwise, but are taken as open shells only where all four functionals prefer that by 8 kJ/mol or more, since exact exchange favours it. Other singlet molecules are restricted and untested. r²SCAN has no exact exchange, and usually puts barriers too low. Spin–orbit coupling is left out, but for the levels of free O, OH and halogen atoms, which are from separate first-order PBE0 runs in our DFT code.", "thermal_terms": "Ideal gases at 1 bar, of rigid rotors with unscaled harmonic vibrations, each in one conformer. The entropy of modes under about 100 cm⁻¹ is damped by Grimme's formula. All the methods share these terms.", "rates": "Transition-state theory from the free reactants over each saddle, with Eckart's tunnelling. That is in series with their meeting, as hard spheres 5 Å across, and with the products' parting, by detailed balance with such a meeting (or for a single product, with its falling apart at kT/h). They're forward rates, in the limit of high pressure, with any complex in a steady state. An error of 10 kJ/mol changes one eightfold at 300 °C. The shared entropies' error can be tenfold too, and isn't in the spread."}, "known_errors": ["Against measurements on small molecules, ωB97M-V missed three of our five marks. Its reaction enthalpies are off by 7 kJ/mol on average (8%) in 27 cases with no transition metal, which passed, and by 20 (24%) in 14 with one, which missed. Its 16 rates of abstraction are off threefold on average, which passed. Its 12 other rates are off twentyfold, and their changes between like cases by 106%, which missed. The worst are its only two of transition metals: Ti(NMe2)4 with NH3 is ten million times too slow, for no known reason, and Fe(CO)4 with H2, which changes spin, 20,000 times too fast. Its 20 activation energies are off by 7 kJ/mol (42%), which missed. In that order CCSD(T), which lacks that Ti case, is off by 6%, 16%, elevenfold, eightfold and 21%. Four more cases have no calculated rate. Nearly all the rates are of silanes and germanes, and none is of Mo, W, Ru, Rh or Ir, nor of an exchange between centres, a silylation, an addition to an oxo or a transfer of O.", "In 47 random cases with a rate, most of them small, a separate search from other random starts gave one over ten times higher in 1 (2%), by 300,000 times, and over ten times lower in 2.", "DFT refines only the potential's lowest saddle for a stage, unless that fails. "], "molecules": {"TaHCp2": {"spin": "triplet", "other_spins_over_it_kJ_mol": {"singlet, as one determinant that mixes spins (⟨S²⟩ is 1.00 in ωB97M-V), so the pure spin's gap can be twice this": {"ωB97M-V": 24.5, "PW6B95-D3(BJ)": 23.0, "PBE0-D3(BJ)": 22.8, "r²SCAN-D4": 19.1}}, "charges_e": ["Ta +0.24"], "dipole_D": 1.9, "symmetry_number": 2}, "NH3": {"spin": "singlet", "reacting_bonds": ["N–H 1.01 Å, order 1.00"], "charges_e": ["N -0.33"], "dipole_D": 1.7, "symmetry_number": 3}, "TaH2(NH2)Cp2": {"search": "This form is from a further search, which made its ligands change places. It's 17 kJ/mol under the first search's in ωB97M-V, from which the path was sought.", "spin": "singlet", "reacting_bonds": ["Ta–N 2.07 Å, order 1.16", "Ta–H 1.76 Å, order 0.89"], "charges_e": ["Ta +0.39"], "dipole_D": 2.02, "symmetry_number": 2}}, "the_parted_bond_in_the_product": "N–H 2.19 Å, order 0.00", "reaction_enthalpy_at_298_K_kJ_mol": {"ωB97M-V": -85.5, "PW6B95-D3(BJ)": -94.6, "PBE0-D3(BJ)": -82.8, "r²SCAN-D4": -89.5, "range": "11.8 kJ/mol, 13% of their mean size", "signs": "agree"}, "of_which_zero_point_kJ_mol": 9.8, "reaction_entropy_at_298_K_J_mol_K": -169.1, "ωB97M-V_reaction_free_energy_at_1_bar_kJ_mol": {"100 °C": -22.4, "200 °C": -5.6, "300 °C": 11.0, "400 °C": 27.4}, "paths": [{"whole_spin": "singlet", "tries": 208, "path": "The lowest found. A lower one may exist.", "stages": [{"saddle_between": "the reactants' complex and the product, by descents on the potential, whose saddle is like this one", "imaginary_mode_cm-1": "1372i", "enthalpy_over_the_free_reactants_at_298_K_kJ_mol": {"ωB97M-V": 34.0, "PW6B95-D3(BJ)": 20.0, "PBE0-D3(BJ)": 23.3, "r²SCAN-D4": 17.7, "range": "16.3 kJ/mol, 69% of their mean size", "signs": "agree"}, "of_which_zero_point_kJ_mol": -0.9, "entropy_at_298_K_J_mol_K": -160.5, "parting": ["N–H 1.37 Å, order 0.24"], "forming": ["Ta–N 2.28 Å, order 0.68", "Ta–H 1.79 Å, order 0.59"], "charge_on_the_first_reactants_atoms_e": 0.12, "structure_Å": "Ta 0.00 0.00 0.00; C 0.32 0.57 2.22; H -0.50 0.63 2.92; C 1.11 -0.60 1.96; H 1.05 -1.56 2.48; C 2.13 -0.21 1.04; H 2.88 -0.87 0.61; C 1.99 1.17 0.75; H 2.61 1.75 0.07; C 0.87 1.66 1.46; H 0.50 2.68 1.45; C -1.85 -0.59 -1.43; H -1.73 -1.33 -2.22; C -1.67 0.80 -1.58; H -1.38 1.31 -2.50; C -1.87 1.42 -0.32; H -1.82 2.49 -0.12; C -2.22 0.39 0.61; H -2.50 0.55 1.65; C -2.20 -0.86 -0.07; H -2.49 -1.83 0.34; H 0.85 0.66 -1.41; N 0.84 -1.90 -0.94; H 0.22 -1.75 0.28; H 1.67 -1.70 -1.47; H 0.20 -2.44 -1.50"}]}, {"whole_spin": "triplet", "tries": 160, "path": "The lowest found. A lower one may exist.", "stages": [{"imaginary_mode_cm-1": "1058i", "enthalpy_over_the_free_reactants_at_298_K_kJ_mol": {"ωB97M-V": 125.9, "PW6B95-D3(BJ)": 122.1, "PBE0-D3(BJ)": 116.4, "r²SCAN-D4": 104.0, "range": "21.9 kJ/mol, 19% of their mean size", "signs": "agree"}, "of_which_zero_point_kJ_mol": -6.3, "entropy_at_298_K_J_mol_K": -139.2, "parting": ["N–H 1.46 Å, order 0.25"], "forming": ["Ta–N 2.16 Å, order 0.73", "Ta–H 1.95 Å, order 0.27"], "other_bonds_between_the_two": ["H–H 0.97 Å, order 0.49"], "charge_on_the_first_reactants_atoms_e": 0.06, "spin_on_them": 1.83, "structure_Å": "Ta 0.00 0.00 0.00; C -2.07 -1.08 -0.68; H -2.92 -0.46 -0.96; C -2.01 -1.95 0.47; H -2.73 -1.95 1.29; C -0.84 -2.70 0.40; H -0.47 -3.38 1.16; C -0.13 -2.31 -0.79; H 0.78 -2.78 -1.16; C -0.97 -1.41 -1.53; H -0.83 -1.09 -2.56; C -0.40 1.45 1.83; H -1.17 2.21 1.79; C -0.53 0.15 2.41; H -1.44 -0.28 2.82; C 0.72 -0.51 2.32; H 0.94 -1.52 2.65; C 1.64 0.38 1.70; H 2.69 0.17 1.49; C 0.97 1.60 1.42; H 1.41 2.50 0.99; H -0.59 1.37 -1.25; N 1.52 0.34 -1.50; H 2.33 0.91 -1.33; H 1.71 -0.32 -2.25; H 0.28 1.10 -1.59"}]}], "rates": {"whole_spin": "singlet", "°C": [100, 200, 300, 400], "log10_rate_constant_cm3_per_molecule_and_s": {"ωB97M-V": [-19.0, -18.0, -17.2, -16.6], "PW6B95-D3(BJ)": [-17.0, -16.4, -15.9, -15.6], "PBE0-D3(BJ)": [-17.5, -16.8, -16.2, -15.8], "r²SCAN-D4": [-16.7, -16.2, -15.7, -15.4], "range": [2.3, 1.8, 1.5, 1.2]}, "ωB97M-V_log10_chance_per_collision": [-9.7, -8.7, -8.0, -7.5], "ωB97M-V_limited_at_300_°C_by": "a saddle", "ωB97M-V_tunnelling_factor_at_the_highest_saddle": [3.8, 2.2, 1.7, 1.5]}, "doubts": ["A single product has to lose its energy in collisions, so at a reactor's low pressure the rate can be far lower, or the product may fall apart in another way.", "An open 5d shell has strong spin–orbit coupling, which is left out, and can move these energies by tens of kJ/mol.", "Some of these results are doubtful; see the notes after them."], "notes_on_the_results": {"doubts": ["The rate is the singlet path's, which the reactants in their lowest spins can reach only by a change of spin. That crossing wasn't calculated, and can make it far slower.", "The triplet path, which the reactants enter with no crossing, gives a log10 rate constant of -24.6 at 300 °C in ωB97M-V, which is what would remain if they never crossed on the way in."]}, "run_times": ["search over shapes, conformers and spins, with the learned potential OrbMol-v2, 2 runs (4 to 22 atoms): 12 to 265 s each on 4 vCPUs (AMD EPYC).", "ωB97X-D3(BJ) relaxations and vibrations, and single points in four functionals, in PySCF, 4 runs (22 to 26 atoms): 3,442 to 6,857 s each on 8 vCPUs (AMD EPYC, Intel Xeon).", "ωB97X-D3(BJ) relaxations and vibrations, and single points in four functionals, in PySCF (4 atoms): 16 s on 4 vCPUs (AMD EPYC).", "search over shapes, conformers and spins, with the learned potential OrbMol-v2 (26 atoms): 115 s on 16 vCPUs (Intel Xeon).", "search for a reaction's path, with the learned potential OrbMol-v2, 4 runs (26 atoms): 641 to 1,821 s each on 16 vCPUs (AMD EPYC, Intel Xeon).", "ωB97X-D3(BJ) saddle search and vibrations, and single points in four functionals, in PySCF, 2 runs (26 atoms): 2,869 to 7,704 s each on 8 vCPUs (AMD EPYC, Intel Xeon).", "search for forms with the ligands in other places, with the learned potential OrbMol-v2 (26 atoms): 99 s on 4 vCPUs (AMD EPYC)."]}